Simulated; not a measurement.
{"series": "Adsorption of GaMe3 on AlN(0001)", "what_changes": "how the surface is ended", "about": "These values are gathered from the members' own records, and the series may have further members that aren't given here. A pair of members is compared in the methods that have both. The methods disagree on it if two put it in opposite orders, each by more than any stated margin, and it's otherwise too close to tell if one is within that margin. Signs are counted likewise. A percentage is null where the mean size is within the margin. Agreement between methods doesn't show that they're right.", "quantities": [{"quantity": "adsorption energy, in eV", "methods_and_checks": ["Plane-wave PAW DFT, with one adsorbate in a periodic slab's cell. A learned potential proposed the poses, r²SCAN+rVV10 relaxed the best, and the other functionals took its lowest structure, which they relaxed again on metals and left as it was elsewhere, so another form may be lower in them. Each value is for the lowest structure found in which the adsorbate stays whole, counted from the clean slab and the free adsorbate, and is negative for binding. A member that reacted in every start, or in effect in its lowest structure, is missing. Reactions weren't searched for and no barrier was calculated, so a member with no remark on a lower product may be only metastable too. Members can also differ in their cell, as each one's coverage shows, and unlike surfaces in their slab's thickness and in how fully they're ended."], "members": [{"member": "AlN(0001), with three F for every four top Al atoms", "note": "1.0 per nm²; C bonded to the surface's Al at 2.12 Å, with 6 Al–F bonds of the slab opened; the search also met a lower product of a reaction, at -2.99 eV in r²SCAN+rVV10; its class is unchecked against measurements", "r²SCAN+rVV10": -2.48, "rev-vdW-DF2": -1.87, "RPBE-D3": -1.93, "HSE06-D3": -2.58, "ωB97M-V": -2.17}, {"member": "AlN(0001), with NH₂ on three in four of the top Al atoms and NH₃ on the rest", "note": "1.0 per nm²; Ga bonded to the surface's N at 2.31 Å; its class is unchecked against measurements", "r²SCAN+rVV10": -0.83, "rev-vdW-DF2": -0.62, "RPBE-D3": -0.69, "HSE06-D3": -0.83, "ωB97M-V": -0.84}, {"member": "AlN(0001), with OH on three in four of the top Al atoms and H₂O on the rest", "note": "1.0 per nm²; Ga bonded to the surface's O at 2.16 Å, with 1 O–H bond of the slab opened; counted from a metastable form of the clean slab; its class is unchecked against measurements", "r²SCAN+rVV10": -0.88, "rev-vdW-DF2": -0.66, "RPBE-D3": -0.56, "HSE06-D3": -0.88, "ωB97M-V": -0.83}], "agreement": {"margin": 0.05, "all methods": {"on_each_member's_sign": {"agree": 3, "disagree": 0}, "on_each_pair's_order": {"agree": 2, "disagree": 0, "too_close_to_tell": 1}}, "rev-vdW-DF2 against r²SCAN+rVV10": {"on_each_member's_sign": {"agree": 3, "disagree": 0}, "on_each_pair's_order": {"agree": 2, "disagree": 0, "too_close_to_tell": 1}, "mean_difference": 0.347, "mean_absolute_difference_as_percent_of_the_mean_size": 24.8, "mean_absolute_difference_in_changes_between_members_as_percent_of_their_mean_size": 24.2}, "RPBE-D3 against r²SCAN+rVV10": {"on_each_member's_sign": {"agree": 3, "disagree": 0}, "on_each_pair's_order": {"agree": 2, "disagree": 0, "too_close_to_tell": 1}, "mean_difference": 0.337, "mean_absolute_difference_as_percent_of_the_mean_size": 24.1, "mean_absolute_difference_in_changes_between_members_as_percent_of_their_mean_size": 24.8}, "HSE06-D3 against r²SCAN+rVV10": {"on_each_member's_sign": {"agree": 3, "disagree": 0}, "on_each_pair's_order": {"agree": 2, "disagree": 0, "too_close_to_tell": 1}, "mean_difference": -0.0333, "mean_absolute_difference_as_percent_of_the_mean_size": 2.4, "mean_absolute_difference_in_changes_between_members_as_percent_of_their_mean_size": 6.1}, "ωB97M-V against r²SCAN+rVV10": {"on_each_member's_sign": {"agree": 3, "disagree": 0}, "on_each_pair's_order": {"agree": 2, "disagree": 0, "too_close_to_tell": 1}, "mean_difference": 0.117, "mean_absolute_difference_as_percent_of_the_mean_size": 8.8, "mean_absolute_difference_in_changes_between_members_as_percent_of_their_mean_size": 19.4}}}]}